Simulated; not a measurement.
{"material": "R-3m KLaO₂(0001) on P6₃/m Si₃N₄(0001)", "family": "junctions of semiconductors and insulators", "design": {"substrate": "Si3N4", "film": "KLaO2", "fit": 1}, "method": "One abrupt interface between two stoichiometric slabs in vacuum, at 0 K, with the film strained to the substrate. Indices are on the axes of each space group's standard setting. Each crystal was relaxed beforehand in r²SCAN+rVV10 in VASP. The learned potential PET-MAD ranked its faces and endings, and with D3 chose the arrangement, and but for magnetic metals and some other magnets set the film's thinning and inner displacements and each slab's far face, which DFT holds as they are. r²SCAN+rVV10 in our DFT code (PAW, 480 eV, dipole correction) relaxed up to 6 Å on each side of the interface, and the same atoms of each slab alone, for up to three pairs of endings. The values are those of the pair with the highest work of separation less the cost of its two cuts, which is the potential's less what the bare slabs gain in DFT. Band edges are those of the unstrained bulk crystals in HSE06, plus any spin–orbit shift from r²SCAN in VASP, lined up by the atoms' potentials in each slab's middle, and followed to the interface along any field there.", "check_against_measurements": {"summary": "The valence offsets were compared with published measurements on 103 pairs, whatever face was measured, and the conduction offsets on 40, many of them derived from measured gaps. They were 0.91 and 0.93 eV off (root mean square). Half of the valence offsets were within 0.38 eV, but 19 missed by over 1 eV, and the worst by 3.9 eV. Sorted afterwards, those with a face that is said to be made neutral by a partly filled plane, or with a warning of a field, did no better than predicting no change, and those with a gap of over 6 eV were about 1.2 eV off. The work and the dipole are unchecked. About a fifth of the library was added after this comparison: most of its magnets, ordered alloys and semimetals, every crystal of over 24 atoms, and those with Pr, Nd or a noble gas.", "properties": {"valence offset": {"bar": "missed, with a mean error in a change of 0.92 eV, against a bar of 0.35 and 1.76 for predicting no change", "least_change_taken_as_resolved": "0.95 eV"}, "conduction offset": {"bar": "missed, with a mean error in a change of 0.70 eV, against a bar of 0.35 and 1.42 for predicting no change", "least_change_taken_as_resolved": "0.95 eV"}}}, "known_limit": "Our DFT code often warns that a k-mesh, which is shifted off Γ, lacks the crystal's symmetry. For 107 bulk crystals with that warning, the HSE06 gaps were within 0.1 eV of VASP's. Its effect on the slabs is untested.", "warnings": ["Nothing tests how far the two crystals would react in time, or whether this interface could be grown. Other faces, endings or oxygen contents can give very different values."], "caution": "Some of these results are doubtful; see the notes after them.", "substrate": {"formula": "Si3N4", "space_group": "P6_3/m", "lattice_lengths_A": [7.597, 7.597, 2.903], "face": "(0001)", "cells_in_the_ending": 1, "outer_planes_before_relaxing": "Si₃N₄, Si₃N₄ at 1.5 Å, Si₃N₄ at 2.9 Å", "on_the_relaxed_bare_face": "each element's outermost atom lies at a depth of 0.0 Å for N and 0.5 Å for Si", "hse06_gap_eV": 5.79, "r2scan_rvv10_gap_without_spin_orbit_coupling_eV": 4.97, "spin_orbit_coupling_included": false, "bare_ionisation_energy_eV": 6.82, "bare_electron_affinity_eV": 1.03}, "film": {"formula": "KLaO2", "space_group": "R-3m", "lattice_lengths_A": [3.703, 3.703, 18.497], "face": "(0001)", "cells_in_the_ending": 2, "outer_planes_before_relaxing": "K, O₂ at 1.9 Å", "on_the_relaxed_bare_face": "each element's outermost atom lies at a depth of 0.0 Å for K, 1.5 Å for O and 2.6 Å for La", "note": "The lattice lengths are the unstrained crystal's, and the bare levels the strained film's.", "hse06_gap_eV": 5.13, "r2scan_rvv10_gap_without_spin_orbit_coupling_eV": 4.18, "spin_orbit_coupling_included": true, "bare_ionisation_energy_eV": 2.77, "bare_electron_affinity_eV": -2.36}, "fit": "4 cells of KLaO₂(0001) on 1 of Si₃N₄(0001), with [11-20] along [11-20], in 50.0 Å² and 139 atoms; the film is strained by +2.6% and +2.6% in the plane and −1.8% along its normal", "values": {"valence_offset_eV": -0.97, "conduction_offset_eV": -1.63, "work_of_separation_J_per_m2": 1.52, "shortest_distance_across_A": 1.63, "interface_dipole_eV": -5.02, "alignment": "staggered (type II), with the lower conduction edge in KLaO₂ and the higher valence edge in Si₃N₄"}, "standard_errors": {}, "definitions": {"valence_offset_eV": "The film's valence edge less the substrate's.", "conduction_offset_eV": "The film's conduction edge less the substrate's.", "work_of_separation_J_per_m2": "The energy to part the interface into two relaxed slabs, with the film still strained.", "shortest_distance_across_A": "The shortest distance between an atom of the substrate and one of the film.", "interface_dipole_eV": "How far joining raises the film's levels against the substrate's, from where a common vacuum level puts them."}, "search": ["the learned potential PET-MAD, with D3's dispersion, relaxed 32 placings, and has a work of separation of 0.75 J/m² for this one", "Si₃N₄ ends, before relaxing and in one cell of its face, in Si₃N₄, Si₃N₄ at 1.5 Å, Si₃N₄ at 2.9 Å", "KLaO₂(0001) is made neutral by a partly filled outer plane, and ends, before relaxing and in 2 cells of its face, in K, O₂ at 1.9 Å"], "other_endings": [], "bonding": "shortest distance across 1.63 Å (O–Si, the film's atom first); contacts within 1.17 times their covalent radii and 0.7 Å of both atoms' shortest: O–Si 2.0 per nm² at 1.63 Å, K–N 14.0 per nm² at 2.63–2.92 Å, K–Si 10.0 per nm² at 3.07–3.24 Å", "structure": {"cell_A": [[7.597, 0.0, 0.0], [-3.799, 6.579, 0.0], [0.0, 0.0, 51.2]], "symbols": "Si Si Si N N N N Si Si Si N N N N Si Si Si N N N N Si Si Si N N N N Si Si Si N N N N Si Si Si N N N N Si Si Si N N N N Si Si Si N N N N Si Si Si N N N N Si Si Si N N N N Si Si Si N N N N Si Si Si N N N N Si Si Si N N N N K O O La La O O K K O O La La O O K K O O La La O O K K O O La La O O K K O O La La O O K K O O La La O O K", "substrate_atoms": 91, "positions_from_the_learned_potential_A": [[0.04, 2.71, 7.34], [-1.48, 5.19, 7.35], [1.43, 5.27, 7.34], [-0.0, 4.39, 6.88], [1.41, 1.93, 7.08], [4.76, 4.4, 7.07], [5.22, 0.26, 7.07], [3.98, 3.91, 8.48], [5.19, 1.18, 8.47], [2.23, 1.5, 8.48], [3.8, 2.19, 8.53], [2.34, 4.55, 8.57], [-1.04, 2.27, 8.57], [-1.32, 6.34, 8.58], [-0.19, 2.65, 10.05], [-1.41, 5.41, 10.05], [1.59, 5.1, 10.05], [-0.0, 4.39, 9.99], [1.38, 1.91, 10.0], [4.76, 4.43, 10.0], [5.25, 0.24, 10.0], [4.01, 3.91, 11.46], [5.18, 1.16, 11.46], [2.21, 1.52, 11.46], [3.8, 2.19, 11.46], [2.42, 4.6, 11.47], [-1.02, 2.19, 11.47], [-1.39, 6.37, 11.47], [-0.22, 2.67, 12.91], [-1.38, 5.43, 12.91], [1.59, 5.06, 12.91], [-0.0, 4.39, 12.91], [1.37, 1.97, 12.91], [4.82, 4.41, 12.91], [5.2, 0.2, 12.91], [4.01, 3.91, 14.37], [5.18, 1.15, 14.37], [2.21, 1.52, 14.37], [3.8, 2.19, 14.37], [2.43, 4.61, 14.37], [-1.02, 2.17, 14.37], [-1.41, 6.38, 14.37], [-0.22, 2.67, 15.82], [-1.38, 5.43, 15.82], [1.59, 5.06, 15.82], [-0.0, 4.39, 15.82], [1.37, 1.97, 15.82], [4.82, 4.41, 15.82], [5.2, 0.2, 15.82], [4.01, 3.91, 17.27], [5.18, 1.15, 17.27], [2.21, 1.52, 17.27], [3.8, 2.19, 17.27], [2.43, 4.61, 17.27], [-1.02, 2.17, 17.27], [-1.41, 6.38, 17.27], [-0.22, 2.67, 18.72], [-1.38, 5.43, 18.72], [1.59, 5.06, 18.72], [-0.0, 4.39, 18.72], [1.37, 1.97, 18.72], [4.82, 4.41, 18.72], [5.2, 0.2, 18.72], [4.01, 3.91, 20.17], [5.18, 1.16, 20.16], [2.21, 1.52, 20.16], [3.8, 2.19, 20.21], [2.42, 4.6, 20.17], [-1.02, 2.18, 20.17], [-1.4, 6.37, 20.17], [-0.18, 2.66, 21.57], [-1.41, 5.4, 21.58], [1.59, 5.09, 21.57], [0.0, 4.39, 21.66], [1.38, 1.9, 21.65], [4.76, 4.43, 21.66], [5.27, 0.24, 21.65], [3.96, 3.91, 23.14], [5.22, 1.19, 23.13], [2.22, 1.47, 23.14], [3.8, 2.19, 23.17], [2.33, 4.55, 23.07], [-1.02, 2.29, 23.07], [-1.31, 6.32, 23.08], [0.08, 2.74, 24.27], [-1.49, 5.15, 24.28], [1.41, 5.29, 24.28], [0.0, 4.4, 24.75], [1.41, 1.88, 24.57], [4.72, 4.4, 24.59], [5.29, 0.28, 24.57], [3.82, 0.15, 44.32], [0.02, 4.78, 42.59], [1.92, 1.28, 42.8], [3.81, 2.53, 41.68], [-1.88, 5.79, 41.46], [3.81, 0.37, 40.36], [-1.88, 3.53, 40.44], [1.91, 1.42, 38.54], [0.01, 4.71, 38.54], [-1.89, 5.8, 36.67], [3.81, 2.51, 36.67], [-1.89, 3.61, 35.51], [3.81, 0.32, 35.51], [1.91, 1.42, 34.36], [0.01, 4.71, 34.36], [3.81, 2.51, 32.48], [-1.89, 5.8, 32.48], [3.81, 0.27, 30.7], [1.87, 3.64, 30.69], [0.01, 4.7, 29.3], [1.9, 1.42, 29.56], [3.81, 2.52, 28.6], [-1.95, 5.87, 28.4], [3.76, 1.99, 26.23], [0.02, 0.15, 44.32], [3.82, 4.78, 42.59], [5.71, 1.28, 42.8], [0.01, 2.53, 41.68], [1.91, 5.79, 41.46], [0.01, 0.37, 40.36], [1.92, 3.53, 40.44], [5.71, 1.42, 38.54], [3.81, 4.71, 38.54], [1.91, 5.8, 36.67], [0.01, 2.51, 36.67], [1.91, 3.61, 35.51], [0.01, 0.32, 35.51], [5.71, 1.42, 34.36], [3.81, 4.71, 34.36], [0.01, 2.51, 32.48], [1.91, 5.8, 32.48], [0.01, 0.31, 30.8], [-1.85, 3.64, 30.69], [3.81, 4.69, 29.54], [5.71, 1.41, 29.56], [0.0, 2.4, 28.41], [1.97, 5.85, 28.42], [-0.01, 0.17, 26.69]], "relaxed_positions_A": [[0.04, 2.71, 7.34], [-1.48, 5.19, 7.35], [1.43, 5.27, 7.34], [-0.0, 4.39, 6.88], [1.41, 1.93, 7.08], [4.76, 4.4, 7.07], [5.22, 0.26, 7.07], [3.98, 3.91, 8.48], [5.19, 1.18, 8.47], [2.23, 1.5, 8.48], [3.8, 2.19, 8.53], [2.34, 4.55, 8.57], [-1.04, 2.27, 8.57], [-1.32, 6.34, 8.58], [-0.19, 2.65, 10.05], [-1.41, 5.41, 10.05], [1.59, 5.1, 10.05], [-0.0, 4.39, 9.99], [1.38, 1.91, 10.0], [4.76, 4.43, 10.0], [5.25, 0.24, 10.0], [4.01, 3.91, 11.46], [5.18, 1.16, 11.46], [2.21, 1.52, 11.46], [3.8, 2.19, 11.46], [2.42, 4.6, 11.47], [-1.02, 2.19, 11.47], [-1.39, 6.37, 11.47], [-0.22, 2.67, 12.91], [-1.38, 5.43, 12.91], [1.59, 5.06, 12.91], [0.0, 4.39, 12.91], [1.37, 1.97, 12.91], [4.82, 4.41, 12.91], [5.2, 0.2, 12.91], [4.01, 3.91, 14.37], [5.18, 1.15, 14.37], [2.21, 1.52, 14.37], [3.8, 2.19, 14.37], [2.43, 4.61, 14.37], [-1.02, 2.17, 14.37], [-1.41, 6.38, 14.37], [-0.22, 2.67, 15.82], [-1.38, 5.43, 15.82], [1.59, 5.06, 15.82], [0.0, 4.39, 15.82], [1.37, 1.97, 15.82], [4.82, 4.41, 15.82], [5.2, 0.2, 15.82], [4.01, 3.91, 17.27], [5.18, 1.15, 17.27], [2.21, 1.52, 17.27], [3.8, 2.19, 17.27], [2.43, 4.61, 17.27], [-1.02, 2.17, 17.27], [-1.41, 6.38, 17.27], [-0.22, 2.67, 18.72], [-1.38, 5.43, 18.72], [1.59, 5.06, 18.72], [0.0, 4.39, 18.72], [1.37, 1.97, 18.72], [4.82, 4.41, 18.72], [5.2, 0.2, 18.72], [4.02, 3.91, 20.19], [5.16, 1.16, 20.16], [2.21, 1.5, 20.17], [3.79, 2.2, 20.17], [2.42, 4.6, 20.16], [-1.04, 2.19, 20.15], [-1.4, 6.35, 20.2], [-0.2, 2.67, 21.56], [-1.42, 5.43, 21.71], [1.59, 5.09, 21.58], [0.0, 4.4, 21.67], [1.35, 1.91, 21.61], [4.77, 4.42, 21.66], [5.23, 0.23, 21.61], [4.0, 3.93, 23.17], [5.17, 1.19, 23.08], [2.18, 1.46, 23.11], [3.76, 2.19, 23.1], [2.35, 4.58, 23.06], [-1.07, 2.28, 23.02], [-1.39, 6.33, 23.2], [-0.0, 2.83, 24.21], [-1.54, 5.39, 24.8], [1.36, 5.25, 24.25], [-0.02, 4.41, 24.79], [1.34, 2.0, 24.48], [4.73, 4.4, 24.6], [5.25, 0.26, 24.49], [3.87, -0.05, 43.55], [0.07, 4.58, 41.82], [1.97, 1.08, 42.02], [3.86, 2.33, 40.91], [-1.83, 5.59, 40.68], [3.86, 0.17, 39.59], [-1.83, 3.34, 39.66], [1.96, 1.22, 37.77], [0.06, 4.51, 37.77], [-1.84, 5.6, 35.9], [3.86, 2.31, 35.9], [-1.84, 3.41, 34.74], [3.86, 0.12, 34.74], [1.96, 1.22, 33.58], [0.06, 4.51, 33.58], [3.86, 2.31, 31.71], [-1.84, 5.6, 31.71], [3.75, -0.03, 29.78], [1.89, 3.42, 29.84], [0.12, 4.49, 28.41], [1.95, 1.25, 28.71], [3.88, 2.34, 28.09], [-1.46, 6.12, 26.26], [3.67, 1.99, 25.74], [0.07, -0.05, 43.55], [3.87, 4.58, 41.82], [5.77, 1.08, 42.02], [0.06, 2.33, 40.91], [1.96, 5.59, 40.68], [0.06, 0.17, 39.59], [1.97, 3.34, 39.66], [5.76, 1.22, 37.77], [3.86, 4.51, 37.77], [1.96, 5.6, 35.9], [0.06, 2.31, 35.9], [1.96, 3.41, 34.74], [0.06, 0.12, 34.74], [5.76, 1.22, 33.58], [3.86, 4.51, 33.58], [0.06, 2.31, 31.71], [1.96, 5.6, 31.71], [0.14, 0.11, 29.95], [-1.74, 3.55, 29.83], [3.77, 4.46, 28.87], [5.78, 1.23, 28.84], [0.03, 2.21, 27.72], [2.07, 5.61, 27.76], [-0.16, 0.16, 25.96]], "largest_force_eV_per_A": 0.048}, "notes_on_the_results": {"warnings": ["Alone, the slab of KLaO₂ has states deep in its gap, as a face that isn't fully reconstructed does. Its bare levels, the dipole and the work may therefore be far from a real surface's, and so may the line-up where the crystals hardly bond.", "The joined cell has rearranged, moving an atom of K in KLaO₂ by 1.9 Å, and another search could end elsewhere."]}, "run_times": ["structure search with the learned potential PET-MAD and D3 (139 atoms): 552 s on 16 vCPUs (AMD EPYC).", "r²SCAN+rVV10 potentials and edges of a bulk crystal in our DFT code, 2 runs (4 to 14 atoms): 4 to 7 s each on 16 vCPUs (AMD EPYC).", "HSE06 band edges of a bulk crystal in our DFT code, 2 runs (4 to 14 atoms): 6 to 12 s each on 16 vCPUs (AMD EPYC).", "r²SCAN+rVV10 relaxation of a slab in our DFT code, 4 runs (48 to 139 atoms): 70 to 1,467 s each on 16 vCPUs (AMD EPYC).", "r²SCAN+rVV10 single point of a slab in our DFT code, 3 runs (48 to 139 atoms): 31 to 142 s each on 16 vCPUs (AMD EPYC, Intel Xeon)."]}